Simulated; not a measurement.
{"property": "local vibrational modes of a defect", "host": "α-Al₂O₃", "formula": "Al2O3", "defect": "Ga on a site of Al paired with Si on a site of Al", "symbol": "Ga_Al–Si_Al", "charge": "-1", "space_group_of_the_host": "R-3c", "series": ["Local modes of Si on a site of Al paired with another defect, in α-Al₂O₃", "Local modes of Ga_Al–Si_Al in α-Al₂O₃, by charge", "Local modes of Ga_Al–Si_Al(-1) across hosts"], "method": "Every value is calculated by DFT, and not measured, in the plane-wave PAW program VASP 6.6.1, and is in the meta-GGA r²SCAN unless it's under another method's name. The cell has 80 sites, on the lattice of r²SCAN in our DFT code, with one mean-value k-point, a cutoff of 500 eV and the PAW files Al, Ga_d_GW, O_GW_new and Si. Its charge has a uniform background, and its forces no correction for that. Each run began with a rough one in PBEsol, from neutral atoms, whose mismatch in charge can set off a BRMIX warning there. The form and spin that it starts from were the lowest at this charge in HSE06, in a search of many sites, shapes and spins in our DFT code, on an earlier build, in which this charge is stable for some Fermi levels. That leaves out states whose carrier spreads into the host's bands. Such a search misses a lower form in about 4% of cases. r²SCAN relaxed that start, and moved the light atom (Si#1) by ±0.02 Å along three axes. The other force constants began as the perfect supercell's in r²SCAN, with guessed springs for new bonds. Those that a local mode needs were then calculated, by further moves along it, until at least 95% of it lay along calculated moves. That analysis is by our own code. To compare methods, the screened hybrid HSE06 and the GGAs PBEsol and RPBE were each set to relax the defect in that cell, and to move one light atom there along its stiffest axis. All keep that one lattice. Each method's own would change its values. There is no dispersion term, spin–orbit coupling, temperature or zero-point expansion of the lattice.", "lab_check": "For modes of heavier atoms, r²SCAN passed a check against 45 measured lines in semiconductors, with none in an oxide. It found no mode for one. Its harmonic values of the rest were 2.0% off on average and 9% at worst, and its changes between defects in one host were 8% off, with the right sign in 269 of the 270 that were over 3%. HSE06 was about 2% off, and PBEsol and RPBE 3 to 4% too low. Over both H and heavier atoms, 45 isotope shifts were 4.6% off. Most of the measured lines were read in abstracts, reviews and tables, and no mode in a gap of the host's bands was among them.", "known_error": "In 95 defects in oxides, nitrides and other crystals with wide gaps, a cell of about twice this size changed local modes by 0.5% on average and 2.6% at most, but for one that relaxed otherwise. A 2×2×2 k-mesh changed those of about 120 defects by 0.2% on average and 3% at most. Harder PAW files at 950 eV changed 115 defects' modes by 0.5% on average and 7% at most. Moving every atom changed three defects' by at most 0.2%. A mode near a band's edge can count as local in one cell and not in another, and one can be missed if it's weakly localised, above all in a gap, or if it lies mostly on a displaced neighbour. Under 1,000 cm⁻¹ HSE06's values, which come from its forces, are now and then rough. ", "definitions": "A local mode here lies outside the perfect crystal's phonon bands (over 1% above their top, or in a gap and 2.5% clear of them), and has at least 30% of its kinetic energy on the light atoms and their neighbours. The defect's other atoms may have modes of their own, which are given apart, and only where they were calculated and lie over 2% above the bands. The point group is that of the atoms within about 3 Å of the defect, to 0.05 Å. Modes that it makes degenerate are given as one, at their mean, since the cell's shape and its k-points can split them, and can lower the point group too. Wavenumbers are harmonic unless they're called anharmonic, and are for each element's commonest isotope. Whether a mode shows in infrared absorption or Raman scattering isn't calculated. A light atom's force constants and own wavenumbers are with every other atom held, along its three principal axes, and aren't lines of a spectrum. Its quartiles are those of the wavenumbers among which its kinetic energy along that axis is shared once all atoms move. Inside the host's bands these are rough, since they rest mostly on the perfect crystal's force constants, and are no sharp lines. A small v is a vacancy.", "structure_in_r²SCAN": {"shape": "One Si lies on a 6-fold site of Al, with 6 O at 1.78 to 1.85 Å. One Ga lies 0.61 Å from a 6-fold site of Al, with 6 O at 2.08 to 2.56 Å. Those two atoms are 3.07 Å apart.", "point_group": "C3", "atoms_Å": {"Si#1": "0.000 0.000 0.000", "O#2": "0.777 1.268 -0.985", "O#3": "0.710 -1.304 -0.988", "O#4": "-1.487 0.038 -0.987", "O#5": "-0.871 -1.300 0.984", "O#6": "-0.689 1.405 0.985", "O#7": "1.563 -0.106 0.985", "Ga#8": "0.001 0.000 -3.074"}, "largest_force_left_eV/Å": 0.007}, "electrons_in_r²SCAN": {"net_spin_μB": 0, "least_gap_within_one_spin_at_the_k_point_eV": 2.71, "energies_of_other_net_spins_above_it_unrelaxed_eV": {"2 μB": 2.24}}, "top_of_the_host's_phonon_bands_in_r²SCAN": "877 cm⁻¹, from the force constants of a perfect cell of 190 sites. Those lack the long-range field of the longest longitudinal optical waves, which may lie higher, or in a gap. Without that field a gap among the optical bands can also close, and a mode in it then isn't listed.", "local_modes": "In r²SCAN none was found about Si#1, whose motion is shared among the host's own modes, or only weakly localised.", "light_atoms_in_r²SCAN": [{"atom": "Si#1", "neighbours_Å": {"O#2": 1.784, "O#3": 1.784, "O#4": 1.785, "O#5": 1.848, "O#6": 1.849, "O#7": 1.85}, "principal_axes": [{"axis": "0.19 0.98 0.00", "force_constant_eV/Å²": 28.4, "own_wavenumber_cm⁻¹": 525, "quartiles_cm⁻¹": [330, 530, 610]}, {"axis": "-0.98 0.19 0.01", "force_constant_eV/Å²": 28.3, "own_wavenumber_cm⁻¹": 524, "quartiles_cm⁻¹": [330, 530, 610]}, {"axis": "-0.01 0.00 -1.00", "force_constant_eV/Å²": 23.1, "own_wavenumber_cm⁻¹": 474, "quartiles_cm⁻¹": [330, 440, 550]}]}], "own_wavenumber_of_Si#1_along_its_stiffest_axis": {"by_method_cm⁻¹": {"r²SCAN": 525, "HSE06": 529, "PBEsol": 522, "RPBE": 523}, "methods'_range_as_%_of_their_mean": 1.3}, "bonds_by_method_Å": {"mean from Si#1 to O#2, O#3, O#4, O#5, O#6 and O#7": {"r²SCAN": 1.817, "HSE06": 1.813, "PBEsol": 1.817, "RPBE": 1.818}}, "host_crystal": {"primitive_cell_Å": ["-4.7596 0.0000 0.0000", "2.3798 -4.1219 0.0000", "-2.3798 1.3740 4.3321"], "supercell_matrices": {"80 sites": [[-2, -2, 0], [-2, 0, 0], [0, 0, -2]]}}, "run_times": ["r²SCAN relaxation, force constants and local modes, in VASP, in the small cell (80 atoms): 1,218 s on 16 vCPUs (AMD EPYC).", "HSE06 relaxation and displacements, in VASP, in the small cell (80 atoms): 1,248 s on 16 vCPUs (Intel Xeon).", "PBEsol relaxation and displacements, in VASP, in the small cell (80 atoms): 378 s on 16 vCPUs (AMD EPYC).", "RPBE relaxation and displacements, in VASP, in the small cell (80 atoms): 236 s on 16 vCPUs (AMD EPYC).", "r²SCAN single point at another spin, in VASP, in the small cell (80 atoms): 79 s on 16 vCPUs (Intel Xeon)."]}